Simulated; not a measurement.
{"material": "F-43m GaP(110) on Pnma PrScO₃(100)", "family": "junctions of semiconductors and insulators", "design": {"substrate": "PrScO3", "film": "GaP", "fit": 1}, "method": "One abrupt interface between two stoichiometric slabs in vacuum, at 0 K, with the film strained to the substrate. Indices are on the axes of each space group's standard setting. Each crystal was relaxed beforehand in r²SCAN+rVV10 in VASP. The learned potential PET-MAD ranked its faces and endings, and with D3 chose the arrangement, and but for magnetic metals and some other magnets set the film's thinning and inner displacements and each slab's far face, which DFT holds as they are. r²SCAN+rVV10 in our DFT code (PAW, 480 eV, dipole correction) relaxed up to 6 Å on each side of the interface, and the same atoms of each slab alone, for up to three pairs of endings. The values are those of the pair with the highest work of separation less the cost of its two cuts, which is the potential's less what the bare slabs gain in DFT. Band edges are those of the unstrained bulk crystals in HSE06, plus any spin–orbit shift from r²SCAN in VASP, lined up by the atoms' potentials in each slab's middle, and followed to the interface along any field there.", "check_against_measurements": {"summary": "The valence offsets were compared with published measurements on 103 pairs, whatever face was measured, and the conduction offsets on 40, many of them derived from measured gaps. They were 0.91 and 0.93 eV off (root mean square). Half of the valence offsets were within 0.38 eV, but 19 missed by over 1 eV, and the worst by 3.9 eV. Sorted afterwards, those with a face that is said to be made neutral by a partly filled plane, or with a warning of a field, did no better than predicting no change, and those with a gap of over 6 eV were about 1.2 eV off. The work and the dipole are unchecked. About a fifth of the library was added after this comparison: most of its magnets, ordered alloys and semimetals, every crystal of over 24 atoms, and those with Pr, Nd or a noble gas.", "properties": {"valence offset": {"bar": "missed, with a mean error in a change of 0.92 eV, against a bar of 0.35 and 1.76 for predicting no change", "least_change_taken_as_resolved": "0.95 eV"}, "conduction offset": {"bar": "missed, with a mean error in a change of 0.70 eV, against a bar of 0.35 and 1.42 for predicting no change", "least_change_taken_as_resolved": "0.95 eV"}}}, "known_limit": "Our DFT code often warns that a k-mesh, which is shifted off Γ, lacks the crystal's symmetry. For 107 bulk crystals with that warning, the HSE06 gaps were within 0.1 eV of VASP's. Its effect on the slabs is untested.", "warnings": ["The 4f electrons of Pr are held in the core, as for a trivalent atom, by pslibrary's PAW files with an added f projector that was set by agreement with VASP.", "In real PrScO₃, 4f levels can lie inside this gap, which may then be narrower by over 1 eV, with a higher valence edge, and neither code has them.", "Nothing tests how far the two crystals would react in time, or whether this interface could be grown. Other faces, endings or oxygen contents can give very different values."], "substrate": {"formula": "PrScO3", "space_group": "Pnma", "lattice_lengths_A": [5.805, 8.038, 5.608], "face": "(100)", "cells_in_the_ending": 1, "outer_planes_before_relaxing": "O₂, PrO at 0.9 Å, Sc₂O at 1.2 Å, Pr at 1.5 Å", "on_the_relaxed_bare_face": "each element's outermost atom lies at a depth of 0.0 Å for O, 0.7 Å for Pr and 0.9 Å for Sc", "hse06_gap_eV": 6.07, "r2scan_rvv10_gap_without_spin_orbit_coupling_eV": 4.87, "spin_orbit_coupling_included": true, "bare_ionisation_energy_eV": 7.08, "bare_electron_affinity_eV": 1.01}, "film": {"formula": "GaP", "space_group": "F-43m", "lattice_lengths_A": [5.434, 5.434, 5.434], "face": "(110)", "cells_in_the_ending": 1, "outer_planes_before_relaxing": "GaP, GaP at 1.9 Å", "on_the_relaxed_bare_face": "each element's outermost atom lies at a depth of 0.0 Å for P and 0.6 Å for Ga", "note": "The lattice lengths are the unstrained crystal's, and the bare levels the strained film's.", "hse06_gap_eV": 2.21, "r2scan_rvv10_gap_without_spin_orbit_coupling_eV": 1.79, "spin_orbit_coupling_included": true, "bare_ionisation_energy_eV": 5.84, "bare_electron_affinity_eV": 3.63}, "fit": "2 cells of GaP(110) on 1 of PrScO₃(100), with [001] along [001], in 45.1 Å² and 110 atoms; the film is strained by +4.6% and +3.2% in the plane and −1.6% along its normal", "values": {"valence_offset_eV": 2.7, "conduction_offset_eV": -1.15, "work_of_separation_J_per_m2": 1.51, "shortest_distance_across_A": 1.91, "interface_dipole_eV": 1.46, "alignment": "straddling (type I), with the lower conduction edge in GaP and the higher valence edge in GaP"}, "standard_errors": {}, "definitions": {"valence_offset_eV": "The film's valence edge less the substrate's.", "conduction_offset_eV": "The film's conduction edge less the substrate's.", "work_of_separation_J_per_m2": "The energy to part the interface into two relaxed slabs, with the film still strained.", "shortest_distance_across_A": "The shortest distance between an atom of the substrate and one of the film.", "interface_dipole_eV": "How far joining raises the film's levels against the substrate's, from where a common vacuum level puts them."}, "search": ["the learned potential PET-MAD, with D3's dispersion, relaxed 32 placings, and has a work of separation of 1.52 J/m² for this one", "PrScO₃ ends, before relaxing and in one cell of its face, in O₂, PrO at 0.9 Å, Sc₂O at 1.2 Å, Pr at 1.5 Å", "GaP ends, before relaxing and in one cell of its face, in GaP, GaP at 1.9 Å", "the potential has no spin, and was given La in place of Pr"], "other_endings": [], "bonding": "shortest distance across 1.91 Å (Ga–O, the film's atom first); contacts within 1.17 times their covalent radii and 0.7 Å of both atoms' shortest: Ga–O 4.4 per nm² at 1.91 Å, P–Pr 4.4 per nm² at 2.89–3.12 Å", "structure": {"cell_A": [[5.608, 0.0, 0.0], [0.0, 8.038, 0.0], [0.0, 0.0, 51.2]], "symbols": "O O Pr O Sc Sc O Pr O O O O Pr O Sc Sc O Pr O O O O Pr O Sc Sc O Pr O O O O Pr O Sc Sc O Pr O O O O Pr O Sc Sc O Pr O O O O Pr O Sc Sc O Pr O O O O Pr O Sc Sc O Pr O O Ga P Ga P Ga P Ga P Ga P Ga P Ga P Ga P Ga P Ga P Ga P Ga P Ga P Ga P Ga P Ga P Ga P Ga P Ga P Ga P", "substrate_atoms": 70, "positions_from_the_learned_potential_A": [[3.66, 3.91, 6.57], [3.66, 0.11, 6.57], [2.9, 6.03, 7.27], [0.49, 2.01, 7.19], [5.44, 0.1, 7.52], [5.44, 3.92, 7.52], [5.23, 6.03, 7.56], [2.77, 2.01, 7.63], [1.62, 4.41, 8.63], [1.62, 7.64, 8.63], [4.5, 3.62, 9.24], [4.5, 0.39, 9.24], [0.1, 6.03, 10.04], [2.24, 2.01, 10.14], [2.77, 0.02, 10.35], [2.77, 4.01, 10.35], [3.34, 6.03, 10.48], [5.54, 2.01, 10.68], [1.12, 4.46, 11.54], [1.12, 7.6, 11.54], [3.93, 3.58, 12.11], [3.93, 0.44, 12.11], [2.73, 6.03, 12.96], [0.58, 2.01, 13.06], [0.0, 0.0, 13.28], [0.0, 4.02, 13.28], [5.02, 6.03, 13.49], [2.88, 2.01, 13.59], [1.68, 4.46, 14.44], [1.68, 7.6, 14.44], [4.49, 3.58, 15.01], [4.49, 0.44, 15.01], [0.08, 6.03, 15.86], [2.22, 2.01, 15.96], [2.8, 0.0, 16.18], [2.8, 4.02, 16.18], [3.39, 6.03, 16.39], [5.53, 2.01, 16.49], [1.12, 4.46, 17.34], [1.12, 7.6, 17.34], [3.93, 3.58, 17.91], [3.93, 0.44, 17.91], [2.73, 6.03, 18.77], [0.58, 2.01, 18.87], [0.0, 0.0, 19.08], [0.0, 4.02, 19.08], [5.02, 6.03, 19.29], [2.88, 2.01, 19.39], [1.68, 4.46, 20.25], [1.68, 7.6, 20.25], [4.48, 3.6, 20.79], [4.49, 0.42, 20.79], [0.05, 6.03, 21.8], [2.33, 2.01, 21.87], [2.82, 8.01, 21.94], [2.82, 4.04, 21.94], [3.31, 6.03, 22.17], [5.56, 2.01, 22.22], [1.14, 4.3, 23.13], [1.14, 7.76, 23.13], [3.93, 3.69, 23.72], [3.93, 0.32, 23.72], [2.83, 6.03, 24.6], [0.36, 2.01, 24.58], [0.05, 7.97, 24.83], [0.05, 4.08, 24.84], [5.21, 6.03, 24.51], [2.68, 2.01, 24.79], [1.8, 4.16, 25.88], [1.8, 7.88, 25.88], [0.09, 1.99, 44.06], [1.2, 8.02, 44.63], [2.51, 8.02, 42.65], [3.87, 1.99, 42.59], [5.33, 1.99, 40.68], [1.09, 8.02, 40.71], [2.51, 8.02, 38.81], [3.88, 1.99, 38.81], [5.32, 1.99, 36.92], [1.07, 8.02, 36.92], [2.51, 8.02, 35.03], [3.88, 1.99, 35.03], [5.32, 1.99, 33.14], [1.07, 8.02, 33.14], [2.51, 8.03, 31.25], [3.88, 2.0, 31.25], [5.32, 2.0, 29.35], [1.05, 8.03, 29.37], [2.6, 7.97, 27.61], [3.93, 2.01, 27.45], [0.09, 6.01, 44.06], [1.2, 4.0, 44.63], [2.51, 4.0, 42.65], [3.87, 6.01, 42.59], [5.33, 6.01, 40.68], [1.09, 4.0, 40.71], [2.51, 4.0, 38.81], [3.88, 6.01, 38.81], [5.32, 6.01, 36.92], [1.07, 4.0, 36.92], [2.51, 4.0, 35.03], [3.88, 6.01, 35.03], [5.32, 6.01, 33.14], [1.07, 4.0, 33.14], [2.51, 4.01, 31.25], [3.88, 6.02, 31.26], [5.33, 6.02, 29.38], [1.05, 4.01, 29.38], [2.6, 4.07, 27.61], [3.98, 6.02, 27.48]], "relaxed_positions_A": [[3.66, 3.91, 6.57], [3.66, 0.11, 6.57], [2.9, 6.03, 7.27], [0.49, 2.01, 7.19], [5.44, 0.1, 7.52], [5.44, 3.92, 7.52], [5.23, 6.03, 7.56], [2.77, 2.01, 7.63], [1.62, 4.41, 8.63], [1.62, 7.64, 8.63], [4.5, 3.62, 9.24], [4.5, 0.39, 9.24], [0.1, 6.03, 10.04], [2.24, 2.01, 10.14], [2.77, 0.02, 10.35], [2.77, 4.01, 10.35], [3.34, 6.03, 10.48], [5.54, 2.01, 10.68], [1.12, 4.46, 11.54], [1.12, 7.6, 11.54], [3.93, 3.58, 12.11], [3.93, 0.44, 12.11], [2.73, 6.03, 12.96], [0.58, 2.01, 13.06], [0.0, 0.0, 13.28], [0.0, 4.02, 13.28], [5.02, 6.03, 13.49], [2.88, 2.01, 13.59], [1.68, 4.46, 14.44], [1.68, 7.6, 14.44], [4.49, 3.58, 15.01], [4.49, 0.44, 15.01], [0.08, 6.03, 15.86], [2.22, 2.01, 15.96], [2.8, 0.0, 16.18], [2.8, 4.02, 16.18], [3.39, 6.03, 16.39], [5.53, 2.01, 16.49], [1.12, 4.46, 17.34], [1.12, 7.6, 17.34], [3.93, 3.58, 17.91], [3.93, 0.44, 17.91], [2.73, 6.03, 18.77], [0.58, 2.01, 18.87], [0.0, 0.0, 19.08], [0.0, 4.02, 19.08], [5.02, 6.03, 19.29], [2.88, 2.01, 19.39], [1.68, 4.46, 20.25], [1.68, 7.6, 20.25], [4.49, 3.58, 20.79], [4.49, 0.44, 20.79], [0.07, 6.03, 21.78], [2.29, 2.01, 21.83], [2.83, 8.02, 21.93], [2.83, 4.04, 21.93], [3.32, 6.03, 22.13], [5.55, 2.01, 22.25], [1.16, 4.33, 23.12], [1.16, 7.73, 23.12], [3.95, 3.66, 23.69], [3.95, 0.36, 23.69], [2.81, 6.03, 24.55], [0.38, 2.01, 24.58], [0.05, 7.97, 24.82], [0.05, 4.09, 24.82], [5.19, 6.03, 24.46], [2.67, 2.01, 24.81], [1.82, 4.19, 25.85], [1.82, 7.87, 25.85], [0.09, 2.0, 44.04], [1.21, 8.03, 44.61], [2.52, 8.03, 42.63], [3.88, 2.0, 42.58], [5.33, 2.0, 40.67], [1.1, 8.03, 40.69], [2.52, 8.03, 38.8], [3.89, 2.0, 38.8], [5.32, 2.0, 36.9], [1.08, 8.03, 36.9], [2.52, 8.03, 35.01], [3.89, 2.0, 35.01], [5.32, 2.0, 33.12], [1.08, 8.03, 33.12], [2.52, 8.03, 31.23], [3.89, 2.0, 31.22], [5.33, 2.0, 29.33], [1.06, 8.03, 29.34], [2.62, 7.97, 27.58], [3.93, 2.0, 27.42], [0.09, 6.02, 44.04], [1.21, 4.01, 44.61], [2.52, 4.01, 42.63], [3.88, 6.02, 42.58], [5.33, 6.02, 40.67], [1.1, 4.01, 40.69], [2.52, 4.01, 38.8], [3.89, 6.02, 38.8], [5.32, 6.02, 36.9], [1.08, 4.01, 36.9], [2.52, 4.01, 35.01], [3.89, 6.02, 35.01], [5.32, 6.02, 33.12], [1.08, 4.01, 33.12], [2.52, 4.01, 31.23], [3.88, 6.02, 31.23], [5.34, 6.02, 29.35], [1.06, 4.01, 29.34], [2.62, 4.08, 27.58], [4.0, 6.02, 27.43]], "largest_force_eV_per_A": 0.054}, "run_times": ["structure search with the learned potential PET-MAD and D3 (110 atoms): 235 s on 16 vCPUs (AMD EPYC).", "r²SCAN+rVV10 potentials and edges of a bulk crystal in our DFT code, 2 runs (2 to 20 atoms): 3 to 6 s each on 16 vCPUs (AMD EPYC).", "HSE06 band edges of a bulk crystal in our DFT code (20 atoms): 122 s on 60 vCPUs (AMD EPYC).", "HSE06 band edges of a bulk crystal in our DFT code (2 atoms): 8 s on 16 vCPUs (Intel Xeon).", "r²SCAN+rVV10 relaxation of a slab in our DFT code, 3 runs (40 to 110 atoms): 26 to 548 s each on 16 vCPUs (AMD EPYC, Intel Xeon).", "r²SCAN+rVV10 single point of a slab in our DFT code, 3 runs (40 to 110 atoms): 19 to 206 s each on 16 vCPUs (AMD EPYC, Intel Xeon)."]}